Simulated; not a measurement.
{"formula": "Ca5Ta4O15", "space_group": "P-3c1", "property": "Bader charges", "method": {"name": "r²SCAN, with Bader's analysis of the density", "program": "our DFT code", "known_error": "In our tests on over 100 crystals, our DFT code's and VASP's mean charges of an element differed by 0.01 e in the median, and by about 0.3 e at most, in perchlorates, where our DFT code's match a calculation with all the electrons."}, "notes": ["Sites are numbered by element in the order of the structure's list, and are given only where an element's atoms differ by 0.05 e or more.", "A Bader charge is not an oxidation state: in a salt it's usually smaller, and in an alloy it also counts how the atoms share the space.", "Our own script averages the atoms' charges, and gives any maximum of the density on a bond between two like atoms of a non-metal or metalloid to those atoms.", "The values leave out spin–orbit coupling.", "The remaining notes are on the crystal's structure and ground state.", "In a wide-gap oxide of Ti, V, Nb, Ta, Mo or W, the gap in r²SCAN is typically 0 to 15% below the measured edge of absorption, by our tests."], "caution": "The crystal's structure or ground state is in some doubt; see the notes after the results.", "values": {"mean_charges_e": {"Ca": 1.62, "Ta": 2.99, "O": -1.34}, "charges_of_unlike_sites_e": {"Ta1": 2.96, "Ta2": 3.02}, "mean_basin_volumes_Å3": {"Ca": 11.7, "Ta": 9.1, "O": 13.5}}, "structure": {"cell": {"a": 5.506, "c": 22.698}, "sites": [["Ca", "2a", 0, 0, 0.25], ["Ca", "4d", "1/3", "2/3", 0.0194], ["Ca", "4d", "1/3", "2/3", 0.3671], ["Ta", "4c", 0, 0, 0.0927], ["Ta", "4d", "1/3", "2/3", 0.198], ["O", "6f", 0.4251, 0, 0.25], ["O", "12g", 0.0657, 0.3339, 0.444], ["O", "12g", 0.0823, 0.3248, 0.6549]], "relaxed_in": "r²SCAN", "starting_structure": "a guess, made by putting other elements into another crystal's structure, and relaxing or resizing it with learned potentials"}, "ground_state": {"method": "r²SCAN", "program": "our DFT code", "energy_above_hull_meV_per_atom": 3, "magnetic_order": "none"}, "notes_on_the_results": {"notes": ["The remaining notes are on the crystal's structure and ground state.", "Learned potentials relaxed some other structures of this formula and put them higher, and DFT didn't calculate them, so one may still be lower."]}, "run_times": {"this_property": ["Our DFT code, r²SCAN single point with Bader charges (48 atoms, 98 k-points): 24 s on 16 vCPUs (AMD EPYC)."]}}